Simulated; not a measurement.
{"formula": "La4N3S", "space_group": "R-3m", "property": "orbital make-up of the electronic states", "method": {"name": "r²SCAN, with Löwdin's projections of the states", "program": "our DFT code", "known_error": "In our tests on 61 crystals, our DFT code and VASP agreed within 0.05 eV on a centre and 1 point on a share nine times in ten, but another choice of orbitals often changes a share by 10 to 60% of itself, and typically moves a centre by 0.1 eV, or by 0.3 for an early metal's d and 0.7 for a metal's p."}, "notes": ["Our DFT code projects the states on free atoms' orbitals, made orthogonal by Löwdin's method, and our own script averages over energy, so counts and shares are approximate.", "A shell's centre is the mean energy of the middle 80% of its filled states, over all its element's atoms, and its marks are the means around their 10% and 90% points. Its count includes its share of the bonds, so a formally empty shell has one too.", "What a shell has below the lowest energy that is counted, as in the 2s bands of N, O and F, is left out, so its count can be short.", "Energies are from the Fermi level, and states are counted down to −12 eV. A shell may have gaps between its marks, so its centre is a mean and needn't be a level. Weight in a distant band can pull a mark far out, and the centre too.", "Densities of states are of both spins, and are converged to about 5%, except beside narrow peaks and in dips. Those at the Fermi level are averaged over about 0.1 eV, so beside a steep edge they take in its tail.", "The rest of the states lies in shells that aren't named, such as most elements' outer s, or in no orbital, as between the atoms. Most metals' empty p shells aren't projected on, so their neighbours' counts and shares take in part of that weight.", "The d shell of La is wide enough to take in part of the neighbours' states, so its weight in the filled states and at the Fermi level can be too high.", "The f shell of La is empty in the free atom, so its count is mixed in from other states, and its weight in the filled states and at the Fermi level depends much on the projection."], "values": {"filled_shells": {"La 5d": {"electrons_per_atom": 1.5, "centre_eV": -2.82, "lower_mark_eV": -4.4, "upper_mark_eV": -0.8}, "La 4f": {"electrons_per_atom": 0.2, "centre_eV": -2.62, "lower_mark_eV": -3.8, "upper_mark_eV": -1.5}, "N 2p": {"electrons_per_atom": 4.0, "centre_eV": -2.67, "lower_mark_eV": -3.5, "upper_mark_eV": -2.0}, "S 3p": {"electrons_per_atom": 4.6, "centre_eV": -4.04, "lower_mark_eV": -4.8, "upper_mark_eV": -2.6}}, "states_at_the_fermi_level_per_eV_per_atom": 0.19, "mean_states_per_eV_per_atom_in_ranges_from_the_fermi_level": {"−1.5 to 0 eV": 0.084, "−0.3 to 0 eV": 0.16, "0 to 0.3 eV": 0.28, "0 to 1.5 eV": 0.44}, "shares_at_the_fermi_level_percent": {"La 5d": 79, "La 4f": 11, "N 2p": 7, "S 3p": 1, "the rest": 2}, "states_at_the_fermi_level_per_eV_per_atom_of_its_element": {"La 5d": 0.29, "La 4f": 0.039, "N 2p": 0.035, "S 3p": 0.022}}, "structure": {"cell": {"a": 3.811, "c": 38.597}, "sites": [["La", "6c", 0, 0, 0.1146], ["La", "6c", 0, 0, 0.3711], ["N", "3a", 0, 0, 0], ["N", "6c", 0, 0, 0.2515], ["S", "3b", 0, 0, 0.5]], "relaxed_in": "r²SCAN", "starting_structure": "a guess, made by putting other elements into another crystal's structure, and relaxing or resizing it with learned potentials"}, "ground_state": {"method": "r²SCAN", "program": "our DFT code", "energy_above_hull_meV_per_atom": 0, "magnetic_order": "none"}, "notes_on_the_results": {"notes": ["Within 1.5 eV of the Fermi level the density of states, per eV and atom and averaged over about 0.1 eV, is highest (0.61) at the upper end of that range. Unaveraged, it is under 0.002, as in a gap or a very light band, from about −1.52 to −0.97 eV."]}, "run_times": {"this_property": ["Our DFT code, r²SCAN single point with density of states (8 atoms, 11×11×11 k-mesh, 20×20×20 k-mesh for the density of states): 55 s on 16 vCPUs (AMD EPYC)."]}}